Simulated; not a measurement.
{"formula": "Ca6Co(CN2)2N3", "space_group": "P2_12_12", "property": "effective masses", "method": {"name": "r²SCAN without spin–orbit coupling or phonons, as the bare bands' conductivity masses, averaged over each edge's carriers at 300 K", "program": "The DFT code and BoltzTraP2 26.3.1", "known_error": "We have no test on magnets, whose masses depend strongly on the functional."}, "notes": ["A carrier's mass is the harmonic mean over directions.", "The distance to the next band is the least at one k-point, among the states within 0.1 eV of the edge.", "The moments are held in their order, which a real crystal may have lost at 300 K. Another order, even of nearly the same energy, can halve or double a heavy mass.", "Values are capped at 50 mₑ. A heavier mass is only rough, and the interpolation's noise can make it far too light.", "The remaining notes are on the crystal's structure and ground state.", "r²SCAN can choose the wrong magnetic order, or give one to a crystal that really has none."], "caution": "Some of these results are doubtful; see the notes after them.", "structure": {"cell": {"a": 9.373, "b": 13.94, "c": 3.589}, "sites": [["Ca", "4c", 0.0643, 0.3898, 0.4115], ["Ca", "4c", 0.1018, 0.8379, 0.0421], ["Ca", "4c", 0.2389, 0.5513, 0.9114], ["Co", "2a", 0, 0, 0.5593], ["C", "4c", 0.2112, 0.2175, 0.7186], ["N", "2b", 0, 0.5, 0.9116], ["N", "4c", 0.1136, 0.2571, 0.8879], ["N", "4c", 0.1725, 0.9408, 0.562], ["N", "4c", 0.1817, 0.6822, 0.4247]], "relaxed_in": "r²SCAN", "starting_structure": "a guess, made by putting other elements into another crystal's structure, and relaxing or resizing it with learned potentials"}, "values": {"electron_mass_mₑ": 0.78, "electron_masses_by_direction_mₑ": {"along c": 0.31, "along a": 2.4, "along b": 4.5}, "electron_density_of_states_mass_mₑ": 1.4, "effective_density_of_conduction_states_at_300_K_per_cm3": 4.2e+19, "distance_to_the_next_conduction_band_of_its_spin_eV": 0.0, "hole_mass_mₑ": 2.2, "hole_masses_by_direction_mₑ": {"along c": 0.75, "along b": "over 50", "along a": "over 50"}, "hole_density_of_states_mass_mₑ": 6.8, "effective_density_of_valence_states_at_300_K_per_cm3": 4.4e+20, "distance_to_the_next_valence_band_of_its_spin_eV": 0.0}, "ground_state": {"method": "r²SCAN", "program": "dft", "energy_above_hull_meV_per_atom": 0, "magnetic_order": "antiferromagnetic"}, "notes_on_the_results": {"notes": ["Holes: 0.75 mₑ along c, 330 along b and 710 along a, with a harmonic mean of 2.24. Their density-of-states mass, with all bands and valleys, is 6.76 mₑ. At the edge's own wavevector, the next band of its spin lies 0.01 eV lower. Among the states within 0.1 eV of the edge, that vertical distance falls to zero.", "The gap of these bands, 1.18 eV, is well under HSE06's, 2.35, but HSE06 can overstate the gaps of such compounds, so either may be the nearer.", "The magnetic cell is twice as large as the crystal's primitive cell. That folds the bands, so the next band can be the same one, brought from another wavevector.", "The remaining notes are on the crystal's structure and ground state.", "Without a U, the gap in r²SCAN of a compound with moments on an open d shell can be several times too narrow."]}, "run_times": {"this_property": ["r²SCAN single point with band energies, 9 runs (64 atoms, 48 k-points, spin-polarised): from 62 s (bands at 1 k-point) to 10 min (bands at 160 k-points) on 16 vCPUs (AMD EPYC), summing to 57 min.", "BoltzTraP2, band interpolation and Boltzmann transport (64 atoms, 20 bands, 333 irreducible k-points): 16 s on 4 vCPUs (AMD EPYC).", "Together these used 15 vCPU-hours."]}}